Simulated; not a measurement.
{"series": "Pairs of Na on a site of Zn with a defect on a site of Zn in zinc-blende ZnS, at the charge 0", "what_changes": "the partner", "about": "These values are gathered from the members' own records, and the series may have further members that aren't given here. A pair of members is compared in the methods that have both. The methods disagree on it if two put it in opposite orders, each by more than any stated margin, and it's otherwise too close to tell if one is within that margin. Signs are counted likewise. A percentage is null where the mean size is within the margin. Agreement between methods doesn't show that they're right.", "quantities": [{"quantity": "the relaxation volume, in Å³", "methods_and_checks": ["Plane-wave PAW DFT, from supercells' stresses, with each method on its own lattice. Against measurements, and as a share of their mean size, HSE06 missed the volumes of 12 dopants in Si, Ge, GaAs and diamond by 20% on average, the pressure shifts of 16 levels in Si, Ge, GaAs and InP by 19%, and the traceless dipoles of 6 defects in Si and diamond by 26%, with every clear sign right. Most of those levels' shifts are largely the band's own. No other host was checked, and so no oxide or nitride."], "members": [{"member": "Ag on a site of Zn", "HSE06": 22.2, "DD-r²SCAN": 20.6, "r²SCAN": 20.6}, {"member": "Al on a site of Zn", "HSE06": 11.9, "DD-r²SCAN": 12.0, "r²SCAN": 12.6}, {"member": "Na on a site of Zn", "HSE06": 23.1, "DD-r²SCAN": 21.3, "r²SCAN": 21.5}], "agreement": {"margin": 0.7, "all methods": {"on_each_member's_sign": {"agree": 3, "disagree": 0}, "on_each_pair's_order": {"agree": 2, "disagree": 0, "too_close_to_tell": 1}}, "DD-r²SCAN against HSE06": {"on_each_member's_sign": {"agree": 3, "disagree": 0}, "on_each_pair's_order": {"agree": 2, "disagree": 0, "too_close_to_tell": 1}, "mean_difference": -1.1, "mean_absolute_difference_as_percent_of_the_mean_size": 6.1, "mean_absolute_difference_in_changes_between_members_as_percent_of_their_mean_size": 17.0}, "r²SCAN against HSE06": {"on_each_member's_sign": {"agree": 3, "disagree": 0}, "on_each_pair's_order": {"agree": 3, "disagree": 0}, "mean_difference": -0.833, "mean_absolute_difference_as_percent_of_the_mean_size": 6.8, "mean_absolute_difference_in_changes_between_members_as_percent_of_their_mean_size": 20.5}}}]}